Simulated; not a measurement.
{"formula": "Fr3RbSe2", "space_group": "P-4m2", "property": "Bader charges", "method": {"name": "r²SCAN+rVV10, with Bader's analysis of the density", "program": "our DFT code", "known_error": "In our tests on over 100 crystals, our DFT code's and VASP's mean charges of an element differed by 0.01 e in the median, and by about 0.3 e at most, in perchlorates, where our DFT code's match a calculation with all the electrons."}, "notes": ["A Bader charge is not an oxidation state: in a salt it's usually smaller, and in an alloy it also counts how the atoms share the space.", "Our own script averages the atoms' charges, and gives any maximum of the density on a bond between two like atoms of a non-metal or metalloid to those atoms.", "The values leave out spin–orbit coupling.", "The remaining notes are on the crystal's structure and ground state.", "Nearly all the compounds of Fr from which the hull is built are copies of like elements' compounds, so a missing competing phase is likelier than usual.", "The gap in r²SCAN+rVV10 is typically 20 to 30% too narrow, by our tests."], "values": {"mean_charges_e": {"Fr": 0.73, "Rb": 0.78, "Se": -1.48}, "mean_basin_volumes_Å3": {"Fr": 45.9, "Rb": 32.3, "Se": 50.8}}, "structure": {"cell": {"a": 5.935, "c": 8.386}, "sites": [["Fr", "1a", 0, 0, 0], ["Fr", "1b", 0.5, 0.5, 0], ["Fr", "1c", 0.5, 0.5, 0.5], ["Rb", "1d", 0, 0, 0.5], ["Se", "2g", 0, 0.5, 0.2583]], "relaxed_in": "r²SCAN+rVV10", "starting_structure": "a guess, made by putting other elements into another crystal's structure, with its cell estimated from like compounds, by learned potentials and a fit to DFT's volumes"}, "ground_state": {"method": "r²SCAN+rVV10", "program": "our DFT code", "energy_above_hull_meV_per_atom": 30, "magnetic_order": "none"}, "notes_on_the_results": {"notes": ["The basins leave out 8% of the cell, where the density is under 0.001 electrons per bohr³."]}, "run_times": {"this_property": ["Our DFT code, r²SCAN+rVV10 single point with Bader charges (6 atoms, 150 k-points): 56 s on 4 vCPUs (Intel Xeon)."]}}